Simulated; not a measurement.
{"series": "Ti in place of Co at the dislocations of Co", "what_changes": "the dislocation", "about": "These values are gathered from the members' own records, and the series may have further members that aren't given here. A pair of members is compared in the methods that have both. The methods disagree on it if two put it in opposite orders, each by more than any stated margin, and it's otherwise too close to tell if one is within that margin. Signs are counted likewise. A percentage is null where the mean size is within the margin. Agreement between methods doesn't show that they're right.", "quantities": [{"quantity": "the binding energy at the best place found, in eV (positive for attraction)", "methods_and_checks": ["Plane-wave PAW DFT, on periodic arrays of dislocations 1 to 4 nm apart. PBEsol relaxed the structures, or RPBE those of Fe, Co and Ni, and the other methods are single points. This kind of calculation narrowly missed its check against measurements. r²SCAN gave 9 of 13 bindings within a factor of 1.5 (median error 18%), while H in Al, N in Fe, O in Ta and Ag in Al were 36 to 70% too weak. Differences between like cases had 13 of 16 signs right, but a median error of 53%, where 50% was allowed. That covers only the hosts Al, Fe, Ni, Cu, Ag, Ta and W."], "members": [{"member": "basal ⟨a⟩ edge dislocation", "note": "Its record lists doubts."}, {"member": "prismatic ⟨a⟩ edge dislocation", "note": "Its record lists doubts.", "RPBE": 0.9}]}]}